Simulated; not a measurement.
{"material": "Pa-3 RuSe₂(100) on Fdd2 Sr₃P₄(100)", "family": "junctions of semiconductors and insulators", "design": {"substrate": "Sr3P4", "film": "RuSe2", "fit": 1}, "method": "One abrupt interface between two stoichiometric slabs in vacuum, at 0 K, with the film strained to the substrate. Indices are on the axes of each space group's standard setting. Each crystal was relaxed beforehand in r²SCAN+rVV10 in VASP. The learned potential PET-MAD ranked its faces and endings, and with D3 chose the arrangement, and but for magnetic metals and some other magnets set the film's thinning and inner displacements and each slab's far face, which DFT holds as they are. r²SCAN+rVV10 in our DFT code (PAW, 480 eV, dipole correction) relaxed up to 6 Å on each side of the interface, and the same atoms of each slab alone, for up to three pairs of endings. The values are those of the pair with the highest work of separation less the cost of its two cuts, which is the potential's less what the bare slabs gain in DFT. That pair's bare substrate is then looked up in a table, made once beforehand, of the slabs that this library's calculations relaxed for the same cut of that face. The lowest in the same cell and on the same k-mesh is taken, unless one on another mesh, or in a smaller cell that tiles this one, is clearly lower. Any with more paired anions is passed over. The table's slab is run as it stands, in this cell and on this k-mesh, and here it's 0.40 J/m² lower than the search's own. So the work of separation, the substrate's bare levels and the dipole are that slab's. The bare film is the search's own, and may not be its lowest. The field that carries the joined cell's band edges to the interface is still fitted with the search's own slab. Band edges are those of the unstrained bulk crystals in HSE06, plus any spin–orbit shift, lined up by the atoms' potentials in each slab's middle, and followed to the interface along any field there. The spin–orbit shifts of Sr₃P₄ and RuSe₂ are from r²SCAN in VASP.", "check_against_measurements": {"summary": "The valence offsets were compared with published measurements on 103 pairs, whatever face was measured, and the conduction offsets on 40, many of them derived from measured gaps. They were 0.91 and 0.93 eV off (root mean square). Half of the valence offsets were within 0.38 eV, but 19 missed by over 1 eV, and the worst by 3.9 eV. Sorted afterwards, those with a face that is said to be made neutral by a partly filled plane, or with a warning of a field, did no better than predicting no change, and those with a gap of over 6 eV were about 1.2 eV off. The work and the dipole are unchecked. About a fifth of the library was added after this comparison: most of its magnets, ordered alloys and semimetals, every crystal of over 24 atoms, and those with Pr, Nd or a noble gas.", "properties": {"valence offset": {"bar": "missed, with a mean error in a change of 0.92 eV, against a bar of 0.35 and 1.76 for predicting no change", "least_change_taken_as_resolved": "0.95 eV"}, "conduction offset": {"bar": "missed, with a mean error in a change of 0.70 eV, against a bar of 0.35 and 1.42 for predicting no change", "least_change_taken_as_resolved": "0.95 eV"}}}, "known_limit": "Our DFT code often warns that a k-mesh, which is shifted off Γ, lacks the crystal's symmetry. For 107 bulk crystals with that warning, the HSE06 gaps were within 0.1 eV of VASP's. Its effect on the slabs is untested.", "warnings": ["Nothing tests how far the two crystals would react in time, or whether this interface could be grown. Other faces, endings or oxygen contents can give very different values."], "caution": "Some of these results are doubtful; see the notes after them.", "substrate": {"formula": "Sr3P4", "space_group": "Fdd2", "lattice_lengths_A": [14.271, 17.356, 5.837], "face": "(100)", "cells_in_the_ending": 1, "outer_planes_before_relaxing": "P, P at 1.1 Å, Sr₃ at 2.3 Å (the cut goes through a plane of P₂, and leaves it partly filled, with P)", "on_the_relaxed_bare_face": "each element's outermost atom lies at a depth of 0.0 Å for P and 0.8 Å for Sr", "hse06_gap_eV": 1.5, "r2scan_rvv10_gap_without_spin_orbit_coupling_eV": 1.08, "spin_orbit_coupling_included": true, "bare_ionisation_energy_eV": 4.83, "bare_electron_affinity_eV": 3.33}, "film": {"formula": "RuSe2", "space_group": "Pa-3", "lattice_lengths_A": [5.957, 5.957, 5.957], "face": "(100)", "cells_in_the_ending": 1, "outer_planes_before_relaxing": "Se₂, Ru₂ at 0.7 Å, Se₂ at 1.4 Å, Se₂ at 3.0 Å", "on_the_relaxed_bare_face": "each element's outermost atom lies at a depth of 0.0 Å for Se and 0.8 Å for Ru", "note": "The lattice lengths are the unstrained crystal's, and the bare levels the strained film's.", "hse06_gap_eV": 1.22, "r2scan_rvv10_gap_without_spin_orbit_coupling_eV": 0.47, "spin_orbit_coupling_included": true, "bare_ionisation_energy_eV": 5.92, "bare_electron_affinity_eV": 4.7}, "fit": "3 cells of RuSe₂(100) on 2 of Sr₃P₄(100), with [010] along [001], in 101.3 Å² and 242 atoms; the film is strained by −2.0% and −2.9% in the plane and +1.1% along its normal", "values": {"valence_offset_eV": -0.08, "conduction_offset_eV": -0.36, "work_of_separation_J_per_m2": 0.62, "shortest_distance_across_A": 2.3, "interface_dipole_eV": 1.01, "alignment": "between types I and II, as the two valence edges are nearly level"}, "standard_errors": {}, "definitions": {"valence_offset_eV": "The film's valence edge less the substrate's.", "conduction_offset_eV": "The film's conduction edge less the substrate's.", "work_of_separation_J_per_m2": "The energy to part the interface into two relaxed slabs, with the film still strained.", "shortest_distance_across_A": "The shortest distance between an atom of the substrate and one of the film.", "interface_dipole_eV": "How far joining raises the film's levels against the substrate's, from where a common vacuum level puts them."}, "search": ["the learned potential PET-MAD, with D3's dispersion, relaxed 32 placings, and has a work of separation of 1.07 J/m² for this one, against its own bare slabs", "Sr₃P₄ ends, before relaxing and in one cell of its face, in P, P at 1.1 Å, Sr₃ at 2.3 Å (the cut goes through a plane of P₂, and leaves it partly filled, with P)", "RuSe₂ ends, before relaxing and in one cell of its face, in Se₂, Ru₂ at 0.7 Å, Se₂ at 1.4 Å, Se₂ at 3.0 Å"], "other_endings": [], "bonding": "shortest distance across 2.30 Å (Ru–P, the film's atom first); contacts within 1.17 times their covalent radii and 0.7 Å of both atoms' shortest: Ru–P 2.0 per nm² at 2.30–2.31 Å, Se–Sr 5.9 per nm² at 3.11–3.63 Å", "structure": {"cell_A": [[5.837, 0.0, 0.0], [0.0, 17.356, 0.0], [0.0, 0.0, 64.0]], "symbols": "P P Sr Sr Sr P P P P Sr Sr Sr P P P P Sr Sr Sr P P P P Sr Sr Sr P P P P Sr Sr Sr P P P P Sr Sr Sr P P P P Sr Sr Sr P P P P Sr Sr Sr P P P P Sr Sr Sr P P P P Sr Sr Sr P P P P Sr Sr Sr P P P P Sr Sr Sr P P P P Sr Sr Sr P P P P Sr Sr Sr P P Se Se Ru Ru Se Se Se Se Ru Ru Se Se Se Se Ru Ru Se Se Se Se Ru Ru Se Se Se Se Ru Ru Se Se Se Se Ru Ru Se Se Se Se Ru Ru Se Se Se Se Ru Ru Se Se Se Se Ru Ru Se Se Se Se Ru Ru Se Se Se Se Ru Ru Se Se Se Se Ru Ru Se Se Se Se Ru Ru Se Se Se Se Ru Ru Se Se Se Se Ru Ru Se Se Se Se Ru Ru Se Se Se Se Ru Ru Se Se Se Se Ru Ru Se Se Se Se Ru Ru Se Se Se Se Ru Ru Se Se Se Se Ru Ru Se Se Se Se Ru Ru Se Se Se Se Ru Ru Se Se Se Se Ru Ru Se Se", "substrate_atoms": 98, "positions_from_the_learned_potential_A": [[2.6, 7.12, 7.36], [2.43, 8.92, 8.5], [5.46, 2.86, 9.58], [2.43, 16.8, 8.64], [2.62, 6.0, 9.98], [0.19, 0.19, 10.75], [5.63, 5.67, 10.73], [1.88, 1.6, 11.16], [4.3, 4.36, 11.93], [4.38, 1.4, 12.98], [1.42, 4.29, 13.04], [4.44, 7.36, 13.05], [4.37, 4.32, 14.17], [1.4, 7.34, 14.32], [5.78, 3.0, 15.27], [5.83, 8.66, 15.43], [2.93, 2.92, 16.55], [5.82, 0.0, 16.58], [0.01, 5.76, 16.62], [2.91, 0.02, 17.73], [2.86, 5.68, 17.89], [4.32, 1.34, 18.84], [1.45, 4.36, 19.0], [1.47, 1.42, 20.12], [4.36, 4.34, 20.15], [1.47, 7.26, 20.18], [1.45, 4.32, 21.3], [4.32, 7.34, 21.46], [2.86, 3.0, 22.41], [2.91, 8.66, 22.57], [0.01, 2.92, 23.69], [2.9, 0.0, 23.72], [2.93, 5.76, 23.75], [5.83, 0.02, 24.87], [5.78, 5.68, 25.03], [1.4, 1.34, 25.98], [4.37, 4.36, 26.13], [4.43, 1.38, 27.25], [1.41, 4.3, 27.22], [4.39, 7.23, 27.25], [4.31, 4.38, 28.41], [1.72, 6.9, 28.88], [5.65, 3.07, 29.59], [0.22, 8.52, 29.35], [2.65, 2.92, 30.44], [5.24, 0.39, 31.27], [5.64, 5.84, 31.05], [2.2, 17.21, 31.48], [2.88, 1.46, 32.77], [5.52, 15.8, 7.36], [5.35, 0.24, 8.5], [2.54, 11.53, 9.58], [5.35, 8.12, 8.64], [5.54, 14.68, 9.98], [3.1, 8.87, 10.75], [2.71, 14.35, 10.73], [4.8, 10.28, 11.16], [1.38, 13.03, 11.93], [1.46, 10.08, 12.98], [4.33, 12.97, 13.04], [1.53, 16.03, 13.05], [1.45, 13.0, 14.17], [4.32, 16.02, 14.32], [2.86, 11.68, 15.27], [2.91, 17.34, 15.43], [0.01, 11.6, 16.55], [2.9, 8.68, 16.58], [2.93, 14.44, 16.62], [5.83, 8.7, 17.73], [5.78, 14.35, 17.89], [1.4, 10.01, 18.84], [4.37, 13.04, 19.0], [4.39, 10.1, 20.12], [1.44, 13.02, 20.15], [4.39, 15.94, 20.18], [4.37, 13.0, 21.3], [1.4, 16.02, 21.46], [5.78, 11.68, 22.41], [5.83, 17.34, 22.57], [2.93, 11.6, 23.69], [5.82, 8.68, 23.72], [0.01, 14.44, 23.75], [2.91, 8.7, 24.87], [2.86, 14.35, 25.03], [4.32, 10.01, 25.98], [1.45, 13.04, 26.13], [1.48, 10.15, 27.17], [4.37, 13.11, 27.31], [1.41, 15.93, 27.31], [1.44, 13.05, 28.45], [4.54, 15.89, 28.92], [2.89, 11.81, 29.6], [2.87, 17.33, 29.4], [0.03, 11.71, 30.87], [3.0, 8.96, 30.56], [2.99, 14.49, 31.13], [5.72, 8.79, 31.48], [1.38, 9.81, 32.68], [1.36, 15.78, 56.64], [2.92, 12.89, 56.64], [3.54, 15.05, 55.75], [0.74, 12.16, 55.75], [5.82, 14.4, 55.2], [4.3, 17.29, 55.2], [1.38, 17.33, 53.6], [2.9, 14.44, 53.6], [3.6, 12.25, 52.88], [0.68, 15.14, 52.88], [5.81, 12.94, 52.13], [4.3, 15.83, 52.13], [1.38, 15.82, 50.6], [2.9, 12.93, 50.6], [3.6, 15.14, 49.86], [0.68, 12.25, 49.86], [5.82, 14.46, 49.12], [4.3, 17.35, 49.12], [1.38, 17.35, 47.59], [2.9, 14.46, 47.59], [3.6, 12.25, 46.85], [0.68, 15.14, 46.85], [5.82, 12.93, 46.11], [4.3, 15.82, 46.11], [1.38, 15.82, 44.58], [2.9, 12.93, 44.58], [3.6, 15.14, 43.84], [0.68, 12.25, 43.84], [5.82, 14.46, 43.1], [4.3, 17.35, 43.1], [1.38, 17.35, 41.57], [2.9, 14.46, 41.57], [3.6, 12.25, 40.83], [0.68, 15.14, 40.83], [5.82, 12.93, 40.09], [4.3, 15.82, 40.09], [1.39, 15.82, 38.55], [2.9, 12.93, 38.54], [3.61, 15.14, 37.79], [0.68, 12.25, 37.77], [5.82, 14.45, 37.04], [4.29, 17.34, 37.08], [1.35, 17.31, 35.52], [2.88, 14.41, 35.47], [3.64, 12.19, 34.88], [0.64, 15.1, 34.87], [5.82, 12.97, 33.85], [4.32, 15.83, 33.95], [1.36, 4.21, 56.64], [2.92, 1.32, 56.64], [3.54, 3.48, 55.75], [0.74, 0.59, 55.75], [5.82, 2.83, 55.2], [4.3, 5.72, 55.2], [1.38, 5.76, 53.6], [2.9, 2.87, 53.6], [3.6, 0.68, 52.88], [0.68, 3.57, 52.88], [5.81, 1.37, 52.13], [4.3, 4.26, 52.13], [1.38, 4.25, 50.6], [2.9, 1.36, 50.6], [3.6, 3.57, 49.86], [0.68, 0.68, 49.86], [5.82, 2.89, 49.12], [4.3, 5.78, 49.12], [1.38, 5.78, 47.59], [2.9, 2.89, 47.59], [3.6, 0.68, 46.85], [0.68, 3.57, 46.85], [5.82, 1.36, 46.11], [4.3, 4.25, 46.11], [1.38, 4.25, 44.58], [2.9, 1.36, 44.58], [3.6, 3.57, 43.84], [0.68, 0.68, 43.84], [5.82, 2.89, 43.1], [4.3, 5.78, 43.1], [1.38, 5.78, 41.57], [2.9, 2.89, 41.57], [3.6, 0.68, 40.83], [0.68, 3.57, 40.83], [5.82, 1.36, 40.09], [4.3, 4.25, 40.09], [1.39, 4.26, 38.57], [2.91, 1.36, 38.55], [3.61, 3.57, 37.8], [0.68, 0.67, 37.82], [5.82, 2.88, 37.09], [4.31, 5.77, 37.1], [1.41, 5.74, 35.54], [2.87, 2.86, 35.54], [3.56, 0.67, 34.82], [0.65, 3.52, 34.92], [5.79, 1.38, 34.13], [4.29, 4.29, 33.93], [1.36, 10.0, 56.64], [2.92, 7.1, 56.64], [3.54, 9.27, 55.75], [0.74, 6.37, 55.75], [5.82, 8.61, 55.2], [4.3, 11.51, 55.2], [1.38, 11.54, 53.6], [2.9, 8.65, 53.6], [3.6, 6.46, 52.88], [0.68, 9.36, 52.88], [5.81, 7.16, 52.13], [4.3, 10.05, 52.13], [1.38, 10.04, 50.6], [2.9, 7.15, 50.6], [3.6, 9.36, 49.86], [0.68, 6.46, 49.86], [5.82, 8.67, 49.12], [4.3, 11.56, 49.12], [1.38, 11.56, 47.59], [2.9, 8.67, 47.59], [3.6, 6.46, 46.85], [0.68, 9.35, 46.85], [5.82, 7.15, 46.11], [4.3, 10.04, 46.11], [1.38, 10.04, 44.58], [2.9, 7.15, 44.58], [3.6, 9.36, 43.84], [0.68, 6.46, 43.84], [5.82, 8.67, 43.1], [4.3, 11.56, 43.1], [1.38, 11.56, 41.57], [2.9, 8.67, 41.57], [3.6, 6.46, 40.83], [0.68, 9.35, 40.83], [5.82, 7.15, 40.09], [4.3, 10.04, 40.09], [1.37, 10.04, 38.55], [2.89, 7.16, 38.57], [3.6, 9.35, 37.83], [0.68, 6.46, 37.83], [5.83, 8.67, 37.1], [4.3, 11.55, 37.07], [1.42, 11.52, 35.49], [2.93, 8.64, 35.53], [3.67, 6.41, 34.93], [0.7, 9.32, 34.81], [0.03, 7.08, 34.06], [4.3, 10.03, 34.09]], "relaxed_positions_A": [[2.6, 7.12, 7.36], [2.43, 8.92, 8.5], [5.46, 2.86, 9.58], [2.43, 16.8, 8.64], [2.62, 6.0, 9.98], [0.19, 0.19, 10.75], [5.63, 5.67, 10.73], [1.88, 1.6, 11.16], [4.3, 4.36, 11.93], [4.38, 1.4, 12.98], [1.42, 4.29, 13.04], [4.44, 7.36, 13.05], [4.37, 4.32, 14.17], [1.4, 7.34, 14.32], [5.78, 3.0, 15.27], [5.83, 8.66, 15.43], [2.93, 2.92, 16.55], [5.82, 0.0, 16.58], [0.01, 5.76, 16.62], [2.91, 0.02, 17.73], [2.86, 5.68, 17.89], [4.32, 1.34, 18.84], [1.45, 4.36, 19.0], [1.47, 1.42, 20.12], [4.36, 4.34, 20.15], [1.47, 7.26, 20.18], [1.45, 4.32, 21.3], [4.32, 7.34, 21.46], [2.86, 3.0, 22.41], [2.91, 8.66, 22.57], [0.01, 2.92, 23.69], [2.9, 0.0, 23.72], [2.93, 5.76, 23.75], [5.83, 0.02, 24.87], [5.78, 5.68, 25.03], [1.4, 1.34, 25.98], [4.37, 4.36, 26.13], [4.43, 1.4, 27.3], [1.41, 4.33, 27.26], [4.42, 7.25, 27.27], [4.32, 4.4, 28.42], [1.6, 7.03, 28.72], [5.67, 3.12, 29.62], [0.12, 8.65, 29.4], [2.7, 3.01, 30.53], [5.25, 0.4, 31.22], [5.75, 5.91, 31.06], [2.24, 17.22, 31.57], [2.92, 1.5, 32.82], [5.52, 15.8, 7.36], [5.35, 0.24, 8.5], [2.54, 11.53, 9.58], [5.35, 8.12, 8.64], [5.54, 14.68, 9.98], [3.1, 8.87, 10.75], [2.71, 14.35, 10.73], [4.8, 10.28, 11.16], [1.38, 13.03, 11.93], [1.46, 10.08, 12.98], [4.33, 12.97, 13.04], [1.53, 16.03, 13.05], [1.45, 13.0, 14.17], [4.32, 16.02, 14.32], [2.86, 11.68, 15.27], [2.91, 17.34, 15.43], [0.01, 11.6, 16.55], [2.9, 8.68, 16.58], [2.93, 14.44, 16.62], [5.83, 8.7, 17.73], [5.78, 14.35, 17.89], [1.4, 10.01, 18.84], [4.37, 13.04, 19.0], [4.39, 10.1, 20.12], [1.44, 13.02, 20.15], [4.39, 15.94, 20.18], [4.37, 13.0, 21.3], [1.4, 16.02, 21.46], [5.78, 11.68, 22.41], [5.83, 17.34, 22.57], [2.93, 11.6, 23.69], [5.82, 8.68, 23.72], [0.01, 14.44, 23.75], [2.91, 8.7, 24.87], [2.86, 14.35, 25.03], [4.32, 10.01, 25.98], [1.45, 13.04, 26.13], [1.49, 10.15, 27.2], [4.35, 13.13, 27.34], [1.41, 15.94, 27.36], [1.42, 13.05, 28.47], [4.4, 15.94, 28.86], [2.88, 11.84, 29.63], [2.78, 17.43, 29.45], [0.05, 11.67, 30.91], [2.99, 8.94, 30.5], [3.01, 14.49, 31.18], [5.63, 8.82, 31.55], [1.44, 9.66, 32.7], [1.35, 15.76, 56.63], [2.91, 12.87, 56.63], [3.53, 15.03, 55.74], [0.74, 12.14, 55.74], [5.81, 14.38, 55.19], [4.29, 17.27, 55.2], [1.38, 17.31, 53.6], [2.89, 14.42, 53.6], [3.59, 12.23, 52.88], [0.68, 15.12, 52.87], [5.81, 12.92, 52.13], [4.3, 15.81, 52.13], [1.37, 15.8, 50.59], [2.9, 12.91, 50.59], [3.6, 15.12, 49.85], [0.68, 12.23, 49.85], [5.82, 14.44, 49.12], [4.29, 17.33, 49.12], [1.37, 17.33, 47.58], [2.9, 14.44, 47.58], [3.6, 12.22, 46.85], [0.67, 15.12, 46.85], [5.82, 12.91, 46.11], [4.29, 15.8, 46.11], [1.37, 15.8, 44.57], [2.9, 12.91, 44.57], [3.6, 15.12, 43.84], [0.68, 12.23, 43.84], [5.82, 14.44, 43.1], [4.29, 17.33, 43.1], [1.37, 17.33, 41.56], [2.9, 14.44, 41.56], [3.6, 12.22, 40.83], [0.67, 15.12, 40.83], [5.82, 12.91, 40.09], [4.29, 15.8, 40.09], [1.37, 15.8, 38.56], [2.89, 12.91, 38.55], [3.59, 15.11, 37.8], [0.67, 12.23, 37.77], [5.81, 14.42, 37.05], [4.29, 17.31, 37.1], [1.33, 17.29, 35.55], [2.87, 14.39, 35.52], [3.62, 12.16, 34.9], [0.63, 15.09, 34.87], [5.8, 12.96, 33.88], [4.27, 15.81, 34.02], [1.35, 4.19, 56.63], [2.91, 1.3, 56.63], [3.53, 3.46, 55.74], [0.74, 0.57, 55.74], [5.81, 2.81, 55.19], [4.29, 5.7, 55.2], [1.38, 5.74, 53.6], [2.89, 2.85, 53.6], [3.59, 0.66, 52.88], [0.68, 3.55, 52.87], [5.81, 1.35, 52.13], [4.3, 4.24, 52.13], [1.37, 4.23, 50.59], [2.9, 1.34, 50.59], [3.6, 3.55, 49.85], [0.68, 0.66, 49.85], [5.82, 2.86, 49.12], [4.29, 5.76, 49.12], [1.37, 5.76, 47.58], [2.9, 2.86, 47.58], [3.6, 0.65, 46.85], [0.67, 3.55, 46.85], [5.82, 1.34, 46.11], [4.29, 4.23, 46.11], [1.37, 4.23, 44.57], [2.9, 1.34, 44.57], [3.6, 3.55, 43.84], [0.68, 0.66, 43.84], [5.82, 2.86, 43.1], [4.29, 5.76, 43.1], [1.37, 5.76, 41.56], [2.9, 2.86, 41.56], [3.6, 0.65, 40.83], [0.67, 3.55, 40.83], [5.82, 1.34, 40.09], [4.29, 4.23, 40.09], [1.38, 4.23, 38.57], [2.9, 1.33, 38.56], [3.6, 3.55, 37.8], [0.68, 0.65, 37.83], [5.82, 2.85, 37.08], [4.31, 5.75, 37.09], [1.41, 5.71, 35.58], [2.89, 2.83, 35.57], [3.56, 0.64, 34.86], [0.68, 3.49, 34.9], [5.77, 1.34, 34.14], [4.34, 4.3, 33.99], [1.35, 9.98, 56.63], [2.91, 7.08, 56.63], [3.53, 9.24, 55.74], [0.74, 6.35, 55.74], [5.81, 8.59, 55.19], [4.29, 11.48, 55.2], [1.38, 11.52, 53.6], [2.89, 8.63, 53.6], [3.59, 6.44, 52.88], [0.68, 9.34, 52.87], [5.81, 7.13, 52.13], [4.3, 10.03, 52.13], [1.37, 10.02, 50.59], [2.9, 7.12, 50.59], [3.6, 9.33, 49.85], [0.68, 6.44, 49.85], [5.82, 8.65, 49.12], [4.29, 11.54, 49.12], [1.37, 11.54, 47.58], [2.9, 8.65, 47.58], [3.6, 6.44, 46.85], [0.67, 9.33, 46.85], [5.82, 7.12, 46.11], [4.29, 10.02, 46.11], [1.37, 10.02, 44.57], [2.9, 7.12, 44.57], [3.6, 9.33, 43.84], [0.68, 6.44, 43.84], [5.82, 8.65, 43.1], [4.29, 11.54, 43.1], [1.37, 11.54, 41.56], [2.9, 8.65, 41.56], [3.6, 6.44, 40.83], [0.67, 9.33, 40.83], [5.82, 7.12, 40.09], [4.29, 10.02, 40.09], [1.37, 10.02, 38.56], [2.9, 7.13, 38.58], [3.59, 9.32, 37.84], [0.68, 6.43, 37.84], [5.81, 8.64, 37.12], [4.29, 11.52, 37.08], [1.4, 11.5, 35.51], [2.92, 8.61, 35.55], [3.65, 6.4, 34.92], [0.69, 9.29, 34.84], [0.04, 7.07, 34.09], [4.31, 10.02, 34.13]], "largest_force_eV_per_A": 0.074}, "notes_on_the_results": {"warnings": ["The slab of Sr₃P₄ carries a field, by which its levels are put 0.14 eV higher at the interface than in its middle. The values are less sure for that.", "Alone, the slab of Sr₃P₄ has states deep in its gap, as a face that isn't fully reconstructed does. Its bare levels, the dipole and the work may therefore be far from a real surface's, and so may the line-up where the crystals hardly bond.", "The joined cell has next to no gap in r²SCAN, so the offsets depend on how the states there are filled.", "The joined cell has rearranged, moving an atom of P in Sr₃P₄ by 1.4 Å, and another search could end elsewhere.", "Alone, the slab of Sr₃P₄ has rearranged, moving an atom of P by 2.7 Å. Its bare levels are that slab's, and the work is measured against it.", "The method joins the film to the table's slab again only where under 0.5 J/m² of work is left, so this joined cell is the search's own, and may not be the lowest. A lower one would have a higher work, and could have another line-up and dipole.", "The comparison with measurements had each search's own bare slabs and joined cell, so it doesn't test a work that is found this way."]}, "run_times": ["structure search with the learned potential PET-MAD and D3 (242 atoms): 329 s on 16 vCPUs (Intel Xeon).", "r²SCAN+rVV10 potentials and edges of a bulk crystal in our DFT code, 2 runs (12 to 14 atoms): 6 to 8 s each on 16 vCPUs (AMD EPYC).", "HSE06 band edges of a bulk crystal in our DFT code, 2 runs (12 to 14 atoms): 13 to 17 s each on 16 vCPUs (AMD EPYC).", "r²SCAN+rVV10 relaxation of a slab in our DFT code (242 atoms): 1,253 s on 60 vCPUs (Intel Xeon).", "r²SCAN+rVV10 single point of a slab in our DFT code (242 atoms): 417 s on 60 vCPUs (Intel Xeon).", "r²SCAN+rVV10 relaxation of a slab in our DFT code, 2 runs (98 to 144 atoms): 776 to 825 s each on 16 vCPUs (Intel Xeon).", "r²SCAN+rVV10 single point of a slab in our DFT code, 2 runs (98 to 144 atoms): 167 to 171 s each on 16 vCPUs (Intel Xeon).", "r²SCAN+rVV10 single point of the table's slab in our DFT code (98 atoms): 66 s on 16 vCPUs (Intel Xeon).", "HSE06 band edges of Sr₃P₄, at listed points and over the zone, in our DFT code (14 atoms): 28 s on 16 vCPUs (AMD EPYC).", "HSE06 band edges of RuSe₂, at listed points and over the zone, in our DFT code (12 atoms): 18 s on 16 vCPUs (AMD EPYC)."]}